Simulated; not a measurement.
{"property": "nucleation of a metal on a surface: a small cluster, flat against heaped", "metal": "Sb", "atoms": 4, "substrate": "bare Ge(100), with buckled dimers (p(2×2))", "series": ["Sb clusters on bare Ge(100), with buckled dimers (p(2×2)), by the number of atoms", "Clusters of 4 atoms on bare Ge(100), with buckled dimers (p(2×2)), by the metal", "Clusters of 4 Sb atoms, by the substrate"], "slab": "The slab was cut from the bulk crystal, with 7 atomic layers and an H-capped back. The lowest 2 layers and their H are held. Its cell has 72 atoms. The p(2×2) buckling stands in for the real face's closely related c(4×2).", "method": "Plane-wave PAW DFT, with a dipole correction, a 2×2 k-mesh shifted off Γ and 0.03 eV of Gaussian smearing, from which the energies are extrapolated to none. r²SCAN+rVV10 (cutoff 510 eV) chose the structures. PBEsol (510 eV) and rev-vdW-DF2 (510 eV) relaxed those again wherever they give a value, with no wider search. All are on r²SCAN+rVV10's lattice. HSE06+D3(BJ) (510 eV) gives single points on r²SCAN+rVV10's structures. In the DFT code each final energy had a search for lower electronic states with collinear spins, which doesn't try every magnetic order. There is no spin–orbit, zero-point or thermal term, and no vibrations were calculated. The free atom is in each method's lowest state, which needn't be the real atom's.", "search": "The learned potentials PET-MAD-S v1.6.0 and PET-OMat-S v1.0.0 (with D3) and a third one relaxed 470 random, grown and altered starts, and any that split or came within 4.3 Å of its periodic image was dropped. r²SCAN+rVV10 at 450 eV on a 1×1 k-mesh shifted off Γ began to relax 21 of their low structures, and went on with 4, of which 2 had the full settings. A potential also chose some of the relaxations' steps, but every structure here ends on DFT's own forces (at most 0.06 eV/Å, or 0.08 in the other relaxed methods).", "definitions": "A cluster is heaped if an atom sits on top of others, or stands over 1.2 Å above one and clearly further from the slab, so an upright one counts. Any other is called flat, and can be tilted, puckered or even three-dimensional. Either may be a saddle. One under which a bond of the slab has parted counts apart, as reacted. Reactions, alloying and defects weren't searched for. But for their difference, the energies are of the lower of flat and heaped, and a positive binding is a gain.", "known_errors": "This method missed our own marks against measurements. In r²SCAN+rVV10, dimers' binding on metals had a median error of 47% (0.09 eV; always guessing the measured median gives 34%), too strong in 6 of 14, with the right sign in 10 of 11 changes over 0.1 eV. Lone atoms' binding, nearly all on metals, had a median error of 26% (0.53 eV; always guessing the measured median gives 15%), too strong in 21 of 26, with the right sign in 48 of 62 changes over 0.1 eV. Whether the flat cluster of six is the lower gave the observed wetting in 50 of 59 pairs, and wrongly said 'wets' in 9 and 'does not wet' in 0, while guessing that metals alone are wetted gets 50. No nitride, silica or passivated face was among these. A search of twice the effort from another seed, on 25 random pairs of this sort, ended over 0.1 eV lower for 8 of 129 structures and as much higher for 1 (by at most 1.2 eV, or 11% of that one's binding against free atoms). It found 6 forms that the first hadn't, and missed 3. With a denser mesh (and a metal one layer thicker) or a wider sheet, the binding per atom of 12 clusters of four against free atoms moved by at most 0.09 eV (2%). Heaped less flat moved by at most 0.11 eV (10% of its mean size), but for one case whose new search missed the lowest heap, by 2.0 eV.", "doubts": ["Some of these results are doubtful; see the notes after them."], "energies_eV": {"heaped less flat, for the whole cluster (positive if flat is lower)": {"r²SCAN+rVV10": 0.34, "PBEsol": 0.33, "rev-vdW-DF2": 0.22, "HSE06+D3(BJ)": 0.42}, "binding per atom, against lone adatoms": {"r²SCAN+rVV10": 0.58, "PBEsol": 0.58, "rev-vdW-DF2": 0.42, "HSE06+D3(BJ)": 0.68}, "binding of the last atom, against a lone adatom": {"r²SCAN+rVV10": 1.1, "PBEsol": 1.12, "rev-vdW-DF2": 0.98}, "binding per atom, against free atoms": {"r²SCAN+rVV10": 3.22, "PBEsol": 3.43, "rev-vdW-DF2": 3.21, "HSE06+D3(BJ)": 3.37}, "binding against two clusters, of 2 and 2 atoms": {"r²SCAN+rVV10": -0.2, "PBEsol": -0.16, "rev-vdW-DF2": 0.17, "HSE06+D3(BJ)": 0.16}}, "agreement_on_the_sign": {"heaped less flat, for the whole cluster (positive if flat is lower)": "all 4 methods agree", "binding per atom, against lone adatoms": "all 4 methods agree"}, "structures_in_r²SCAN+rVV10": {"surface_cell_ang": [[11.31, 0.0], [0.0, 11.31]], "flat": {"shape": "planar", "raised_atoms": 0, "distances_between_neighbours_ang": [2.89, 2.89, 2.89, 2.89], "each_atom's_nearest_in_the_slab_ang": ["Ge 2.69", "Ge 2.67", "Ge 2.67", "Ge 2.69"], "heights_over_the_clean_slab's_highest_atom_but_H_ang": [2.18, 2.19, 2.19, 2.18], "largest_move_of_a_slab_atom_but_H_ang": 0.48, "bader_charge_e": 0.12, "atoms'_Hirshfeld_moments_muB": [0.0, 0.0, 0.0, 0.0], "moment_of_the_cell_muB": 0.0, "highest_filled_and_lowest_empty_level_on_the_mesh_from_the_vacuum_eV": [-5.04, -4.26], "binding_within_the_cluster_lifted_off_and_frozen_eV": 7.02, "binding_of_that_frozen_cluster_to_the_slab_eV": 5.85, "distance_to_its_periodic_image_ang": 7.2, "atoms_from_its_middle_ang": ["Sb -2.05 0.01 0.00", "Sb -0.01 -2.04 0.00", "Sb 0.01 2.04 0.00", "Sb 2.05 -0.01 0.00"], "nearest_slab_atoms_ang": ["Ge 0.49 2.20 -2.62", "Ge -0.49 -2.20 -2.62", "Ge -2.29 -0.47 -2.64", "Ge 2.29 0.47 -2.64"]}, "heaped": {"shape": "three-dimensional", "raised_atoms": 1, "distances_between_neighbours_ang": [2.84, 2.85, 2.86, 2.86], "each_atom's_nearest_in_the_slab_ang": ["Ge 4.22", "Ge 2.64", "Ge 2.72, Ge 2.73", "Ge 2.64"], "heights_over_the_clean_slab's_highest_atom_but_H_ang": [3.26, 1.92, 1.54, 1.93], "largest_move_of_a_slab_atom_but_H_ang": 0.53, "bader_charge_e": 0.13, "atoms'_Hirshfeld_moments_muB": [0.0, 0.0, 0.0, 0.0], "moment_of_the_cell_muB": 0.0, "highest_filled_and_lowest_empty_level_on_the_mesh_from_the_vacuum_eV": [-4.93, -4.23], "binding_within_the_cluster_lifted_off_and_frozen_eV": 6.5, "binding_of_that_frozen_cluster_to_the_slab_eV": 6.04, "distance_to_its_periodic_image_ang": 7.5, "atoms_from_its_middle_ang": ["Sb -0.33 0.34 1.10", "Sb 2.14 -0.12 -0.25", "Sb -1.92 1.94 -0.62", "Sb 0.12 -2.15 -0.23"], "nearest_slab_atoms_ang": ["Ge 1.63 1.00 -2.58", "Ge -1.00 -1.74 -2.59", "Ge -2.64 0.17 -2.55", "Ge -0.18 2.74 -2.57"]}}, "states_in_HSE06+D3(BJ)": {"flat": {"moment_of_the_cell_muB": 0.0, "highest_filled_and_lowest_empty_level_on_the_mesh_from_the_vacuum_eV": [-5.19, -4.05]}, "heaped": {"moment_of_the_cell_muB": 0.0, "highest_filled_and_lowest_empty_level_on_the_mesh_from_the_vacuum_eV": [-5.08, -4.03]}, "clean slab": {"band_edges_from_the_vacuum_on_a_2x2_mesh_through_Gamma_eV": [-5.05, -4.41]}, "D3's_part_of_heaped_less_flat_which_can_jump_with_coordination_eV": 0.0}, "lone_adatom": {"binding_against_the_free_atom_eV": {"r²SCAN+rVV10": 2.64, "PBEsol": 2.85, "rev-vdW-DF2": 2.79, "HSE06+D3(BJ)": 2.69}, "in_r²SCAN+rVV10": {"each_atom's_nearest_in_the_slab_ang": ["Ge 2.64, Ge 2.69, Ge 2.70"], "heights_over_the_clean_slab's_highest_atom_but_H_ang": [0.71], "largest_move_of_a_slab_atom_but_H_ang": 0.59, "bader_charge_e": 0.09, "atoms'_Hirshfeld_moments_muB": [0.0], "moment_of_the_cell_muB": 1.0, "highest_filled_and_lowest_empty_level_on_the_mesh_from_the_vacuum_eV": [-4.85, -4.42]}}, "free_atom's_unpaired_electrons": {"r²SCAN+rVV10": 3.0, "PBEsol": 3.0, "rev-vdW-DF2": 3.0, "HSE06+D3(BJ)": 3.0}, "clean_slab_in_r²SCAN+rVV10": {"band_edges_from_the_vacuum_on_a_2x2_mesh_through_Gamma_eV": [-4.95, -4.65]}, "other_runs": "Those of the lone adatom, the clean slab and the other references are in this pair's record of two atoms, and each smaller cluster's in its own.", "notes_on_the_results": {"doubts": ["Under the lone adatom, a slab atom over 4.5 Å away moved by 0.5 Å, so its energy may include a change of the surface itself.", "The lone adatom is only metastable. A separate search found one that stretches or opens a bond of the surface, and is more strongly bound by 0.26 eV in r²SCAN+rVV10 (9% of its binding)."]}, "run_times": ["relaxations with a learned potential, and not DFT, 5 runs (76 atoms): 1 to 11 s each on one shared H100.", "search for a cluster's structures on the learned potential PET-MAD-S v1.6.0 (76 atoms): 428 s on 8 vCPUs (Intel Xeon).", "search for a cluster's structures on the learned potential PET-OMat-S v1.0.0 (76 atoms): 417 s on 8 vCPUs (AMD EPYC).", "r²SCAN+rVV10 points of a first look at a cluster, in the DFT code, 9 runs (76 atoms): 104 to 345 s each on 8 vCPUs (AMD EPYC, AMD EPYC 9755, Intel Xeon).", "r²SCAN+rVV10 points of a first look at a cluster (first steps chosen on PET-MAD-S v1.6.0, corrected to them), in the DFT code, 5 runs (76 atoms): 115 to 196 s each on 8 vCPUs (AMD EPYC, AMD EPYC 9755).", "r²SCAN+rVV10 points of a first look at a cluster (first steps chosen on PET-OMat-S v1.0.0, corrected to them), in the DFT code, 7 runs (76 atoms): 116 to 435 s each on 8 vCPUs (AMD EPYC, AMD EPYC 9755, Intel Xeon).", "r²SCAN+rVV10 points that relax a cluster (first steps chosen on PET-MAD-S v1.6.0, corrected to them), in the DFT code, 2 runs (76 atoms): 272 to 673 s each on 8 vCPUs (Intel Xeon).", "r²SCAN+rVV10 points that relax a cluster, with the search for lower states, in the DFT code, 2 runs (76 atoms): 376 to 550 s each on 16 vCPUs (Intel Xeon).", "PBEsol points that relax a cluster, with the search for lower states, in the DFT code, 2 runs (76 atoms): 258 to 268 s each on 16 vCPUs (AMD EPYC, Intel Xeon).", "rev-vdW-DF2 points that relax a cluster, with the search for lower states, in the DFT code, 2 runs (76 atoms): 147 to 435 s each on 16 vCPUs (AMD EPYC, Intel Xeon).", "HSE06+D3(BJ) single point of a cluster on its slab, with the search for lower states, in the DFT code, 2 runs (76 atoms): 1,586 to 1,748 s each on 32 vCPUs (Intel Xeon).", "r²SCAN+rVV10 single points of a cluster lifted off its slab, with the search for lower states, in the DFT code, 2 runs (4 atoms): 142 to 210 s each on 8 vCPUs (AMD EPYC, Intel Xeon)."]}